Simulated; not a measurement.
{"formula": "GaGeAt", "space_group": "Cmcm", "property": "Bader charges", "method": {"name": "r²SCAN+rVV10, with Bader's analysis of the density", "program": "our DFT code", "known_error": "In our tests on over 100 crystals, our DFT code's and VASP's mean charges of an element differed by 0.01 e in the median, and by about 0.3 e at most, in perchlorates, where our DFT code's match a calculation with all the electrons."}, "notes": ["A Bader charge is not an oxidation state: in a salt it's usually smaller, and in an alloy it also counts how the atoms share the space.", "Our own script averages the atoms' charges, and gives any maximum of the density on a bond between two like atoms of a non-metal or metalloid to those atoms.", "The values leave out spin–orbit coupling.", "The remaining notes are on the crystal's structure and ground state.", "Nearly all the compounds of At from which the hull is built are copies of like elements' compounds, so a missing competing phase is likelier than usual.", "Spin–orbit coupling, left out unless a result names it, is strong in At. In our r²SCAN tests it raised four astatides' formation energies by 0.2 eV per At atom, lowered KAtF₄'s by as much, and narrowed the astatides' gaps by up to 0.9 eV.", "The ground state's two gaps alone don't show whether spin–orbit coupling has inverted the bands."], "caution": "The crystal's structure or ground state is in some doubt; see the notes after the results.", "structure": {"cell": {"a": 4.273, "b": 21.434, "c": 4.077}, "sites": [["Ga", "4c", 0, 0.0885, 0.25], ["Ge", "4c", 0, 0.5333, 0.25], ["At", "4c", 0, 0.8215, 0.25]], "relaxed_in": "r²SCAN+rVV10", "starting_structure": "a guess, made by putting other elements into another crystal's structure, with its cell estimated from like compounds, by learned potentials and a fit to DFT's volumes"}, "values": {"mean_charges_e": {"Ga": 0.51, "Ge": -0.18, "At": -0.33}, "mean_basin_volumes_Å3": {"Ga": 19.8, "Ge": 25.2, "At": 48.3}}, "ground_state": {"method": "r²SCAN+rVV10", "program": "our DFT code", "energy_above_hull_meV_per_atom": 0, "magnetic_order": "none"}, "notes_on_the_results": {"notes": ["The remaining notes are on the crystal's structure and ground state.", "In r²SCAN+rVV10, a gap as narrow as this crystal's is often half the real one, or less."]}, "run_times": {"this_property": ["Our DFT code, r²SCAN+rVV10 single point with Bader charges (6 atoms, 243 k-points): 42 s on 4 vCPUs (Intel Xeon)."]}}